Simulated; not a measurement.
{"title": "Na dissolved in IrAl", "series": ["Guests in IrAl, on the Al site", "Guests in IrAl, on the Ir site", "Na in intermetallic compounds, on a host atom's site"], "method": "Plane-wave PAW DFT in our DFT code, in a neutral periodic cell of the ideal crystal, of fixed size, at 0 K, with no zero-point energy or spin–orbit coupling. The learned potential PET-OMat-S 1.0 proposed starting structures, and gives none of the values. r²SCAN relaxed them with quicker settings: a 2×2×2 k-mesh, a smearing of 0.2 eV, coarser grids, larger cores for a host's late metals, and plane waves that fade out around 390 eV. r²SCAN's energies are single points at those structures, on a 5×5×5 mesh (interpolated from a coarser one) with that cutoff at 570 eV and a search for lower electronic and magnetic states, and are extrapolated from a smearing of 0.1 eV to none. PBEsol, RPBE and optB86b-vdW gave single points on the coarse mesh, with spin only where r²SCAN has moments and with those structures stretched to each one's own lattice, and take r²SCAN's correction for the mesh.", "definitions": "A solution energy is that of putting one guest atom in the crystal, and is positive where that costs energy. The guest comes from body-centred cubic Na. A removed host atom joins its own pure element (face-centred cubic Ir; face-centred cubic Al), so energies for different sites aren't for one equilibrium. A relaxation volume is by how much the defect would swell a free crystal, from the cell's pressure. The strain energy is roughly what that swelling would take off the solution energy, and hasn't been taken off.", "known_errors": "These solution energies haven't been checked against measurements. In tests, a final mesh 1.6 times as dense moved 9 solution energies by 0.03 eV on average (0.9% of their size, and 0.06 eV at most). Cells of twice the size moved 15 solution energies by 0.05 eV on average (1.4% of their size, and 0.19 eV at most). VASP in our DFT code's place moved 9 solution energies by 0.01 eV on average (0.3% of their size, and 0.03 eV at most).", "doubts": ["Some of these results are doubtful; see the notes after them."], "host": {"name": "IrAl", "structure": "CsCl type", "space_group": "Pm-3m (221)", "r²SCAN lattice constants, Å": [2.994, 2.994, 2.994], "r²SCAN bulk modulus, GPa": 250, "supercell": "108 sites, at least 12.7 Å from their images", "formation energy, eV per atom": {"r²SCAN": -1.04, "PBEsol": -0.93, "RPBE": -0.92, "optB86b-vdW": -0.93}, "r²SCAN mean Bader charges, e": {"Ir": -2.33, "Al": 2.33}}, "sites": {"on the Ir site": {"solution energy, eV": {"against pure Ir": {"r²SCAN": 2.78, "PBEsol": 2.73, "RPBE": 2.81, "optB86b-vdW": 2.63}}, "agreement": "r²SCAN, PBEsol, RPBE and optB86b-vdW put it from 2.63 to 2.81 eV, a spread of 6% of r²SCAN's value.", "in r²SCAN": {"guest's nearest atoms' distances, Å": {"Al": [2.61, 2.61, 2.61, 2.61, 2.61, 2.61, 2.61, 2.62], "Ir": [3.0, 3.0, 3.0, 3.0, 3.0, 3.0]}, "guest's Bader charge, e": 0.72, "guest's Bader volume, Å³": 6.2, "guest's moment, μB": 0.0, "relaxation volume, Å³": 3.8, "those distances in the perfect crystal, Å": {"Al": [2.59, 2.59, 2.59, 2.59, 2.59, 2.59, 2.59, 2.59], "Ir": [2.99, 2.99, 2.99, 2.99, 2.99, 2.99]}, "guest's distance from the site, Å": 0.0, "largest move of a host atom, Å": 0.02, "strain energy of the fixed cell, eV": 0.01, "atoms around the guest (x y z from it, Å)": "Al 1.51 1.51 1.51; Al -1.51 1.51 1.51; Al -1.51 1.51 -1.51; Al 1.51 1.51 -1.51; Al 1.51 -1.51 -1.51; Al 1.51 -1.51 1.51; Al -1.51 -1.51 1.51; Al -1.51 -1.51 -1.51; Ir 3.00 0.00 0.00; Ir 0.00 3.00 0.00; Ir -3.00 0.00 0.00; Ir 0.00 0.00 -3.00; Ir 0.00 0.00 3.00; Ir 0.00 -3.00 0.00"}}, "on the Al site": {"solution energy, eV": {"against pure Al": {"r²SCAN": 1.9, "PBEsol": 2.08, "RPBE": 2.05, "optB86b-vdW": 1.82}}, "agreement": "r²SCAN, PBEsol, RPBE and optB86b-vdW put it from 1.82 to 2.08 eV, a spread of 14% of r²SCAN's value.", "in r²SCAN": {"guest's nearest atoms' distances, Å": {"Ir": [2.67, 2.67, 2.67, 2.67, 2.67, 2.67, 2.67, 2.67], "Al": [2.96, 2.96, 2.96, 2.96, 2.96, 2.96]}, "guest's Bader charge, e": 0.75, "guest's Bader volume, Å³": 5.8, "guest's moment, μB": 0.0, "relaxation volume, Å³": 1.7, "those distances in the perfect crystal, Å": {"Ir": [2.59, 2.59, 2.59, 2.59, 2.59, 2.59, 2.59, 2.59], "Al": [2.99, 2.99, 2.99, 2.99, 2.99, 2.99]}, "guest's distance from the site, Å": 0.0, "largest move of a host atom, Å": 0.07, "strain energy of the fixed cell, eV": 0.0, "atoms around the guest (x y z from it, Å)": "Ir 1.54 1.54 1.54; Ir -1.54 -1.54 -1.54; Ir -1.54 -1.54 1.54; Ir 1.54 -1.54 -1.54; Ir -1.54 1.54 -1.54; Ir 1.54 1.54 -1.54; Ir 1.54 -1.54 1.54; Ir -1.54 1.54 1.54; Al 0.00 0.00 -2.96; Al 0.00 0.00 2.96; Al 0.00 -2.96 0.00; Al 0.00 2.96 0.00; Al 2.96 0.00 0.00; Al -2.96 0.00 0.00"}}}, "notes_on_the_results": {"doubts": ["In r²SCAN this ideal crystal would gain by forming vacancies at any chemical potentials, so a real one probably differs from it, and nothing is given for an equilibrium.", "In r²SCAN the guest and a vacancy on the Al sites still repel by 0.34 eV when 5.19 Å apart. If that comes from the cell's size, that site's solution, binding and activation energies are off by up to as much."]}, "run_times": ["r²SCAN relaxation of the perfect supercell, in our DFT code (108 atoms): 48 s on 16 vCPUs (AMD EPYC).", "r²SCAN single points at the full cutoff, on the fine mesh with a search for lower electronic states, and on the coarse mesh, in our DFT code, 3 runs (108 atoms): 36 to 41 s each on one H100.", "single points in PBEsol, RPBE, optB86b-vdW, in our DFT code, 3 runs (108 atoms): 11 to 17 s each on one H100.", "relaxations of a reference crystal or molecule in each functional, in our DFT code, 8 runs (1 to 2 atoms): 6 to 22 s each on 8 vCPUs (AMD EPYC).", "a search for single sites' forms with the learned potential PET-OMat-S 1.0, which only proposes structures, 2 runs (108 atoms): 53 to 55 s each on 4 vCPUs (AMD EPYC).", "r²SCAN relaxations of one site, in our DFT code, 2 runs (108 atoms): 53 to 66 s each on 8 vCPUs (AMD EPYC 9755)."]}